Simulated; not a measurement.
{"formula": "SrPd2S3", "space_group": "P4_12_12", "property": "orbital make-up of the electronic states", "method": {"name": "r²SCAN, with Löwdin's projections of the states", "program": "our DFT code", "known_error": "In our tests on 61 crystals, our DFT code and VASP agreed within 0.05 eV on a centre and 1 point on a share nine times in ten, but another choice of orbitals often changes a share by 10 to 60% of itself, and typically moves a centre by 0.1 eV, or by 0.3 for an early metal's d and 0.7 for a metal's p."}, "notes": ["Our DFT code projects the states on free atoms' orbitals, made orthogonal by Löwdin's method, and our own script averages over energy, so counts and shares are approximate.", "A shell's centre is the mean energy of the middle 80% of its filled states, over all its element's atoms, and its marks are the means around their 10% and 90% points. Its count includes its share of the bonds, so a formally empty shell has one too.", "Energies are from the valence-band top, and states are counted down to −12 eV, or −17 for S 3p. A shell may have gaps between its marks, so its centre is a mean and needn't be a level. Weight in a distant band can pull a mark far out, and the centre too.", "The shares of the highest filled and the lowest empty state are means over any states that are degenerate with them. Those within 0.3 eV can differ, since a flatter band nearby can outweigh that state.", "The rest of the states lies in shells that aren't named, such as most elements' outer s, or in no orbital, as between the atoms. Most metals' empty p shells aren't projected on, so their neighbours' counts and shares take in part of that weight.", "The empty d shell of Sr is projected on for the shares, and not for the counts.", "The d shell of Sr is wide enough to take in part of the neighbours' states, so its weight in the filled states can be too high.", "The remaining notes are on the crystal's structure and ground state.", "The gap in r²SCAN is typically 20 to 30% too narrow, by our tests."], "caution": "The crystal's structure or ground state is in some doubt; see the notes after the results.", "structure": {"cell": {"a": 6.707, "c": 12.305}, "sites": [["Sr", "4a", 0.2234, 0.2234, 0], ["Pd", "8b", -0.0057, 0.2491, 0.3754], ["S", "4a", 0.7553, 0.7553, 0], ["S", "8b", 0.1853, 0.2447, 0.7552]], "relaxed_in": "r²SCAN", "starting_structure": "a guess, made by putting other elements into a known structure and scaling its cell"}, "values": {"filled_shells": {"Pd 4d": {"electrons_per_atom": 8.9, "centre_eV": -2.54, "lower_mark_eV": -5.1, "upper_mark_eV": -0.8}, "S 3p": {"electrons_per_atom": 4.8, "centre_eV": -2.79, "lower_mark_eV": -5.5, "upper_mark_eV": -0.5}}, "shares_within_0.3_eV_of_the_valence_band_top_percent": {"S 3p": 57, "Pd 4d": 36, "Sr 4d": 4, "the rest": 3}, "shares_within_0.3_eV_of_the_conduction_band_bottom_percent": {"Pd 4d": 42, "S 3p": 33, "Sr 4d": 7, "the rest": 18}, "shares_of_the_highest_filled_state_percent": {"S 3p": 61, "Pd 4d": 36, "Sr 4d": 1, "the rest": 2}, "shares_of_the_lowest_empty_state_percent": {"Pd 4d": 44, "S 3p": 31, "Sr 4d": 5, "the rest": 21}}, "ground_state": {"method": "r²SCAN", "program": "our DFT code", "energy_above_hull_meV_per_atom": 97, "magnetic_order": "none"}, "notes_on_the_results": {"notes": ["The remaining notes are on the crystal's structure and ground state.", "The crystal's relaxation moved far from the starting structure."]}, "run_times": {"this_property": ["Our DFT code, r²SCAN single point with density of states, 2 runs (24 atoms, 48 k-points, 405-point k-mesh for the density of states): 66 to 78 s each on 16 vCPUs (AMD EPYC).", "Of these, the runs added for the analysis of the shells (methods run: r²SCAN) used 21 vCPU-minutes.", "Of these, the runs added for the analysis of the band edges (methods run: r²SCAN) used 18 vCPU-minutes.", "A calculation may also rest on runs that weren't added for it."]}}